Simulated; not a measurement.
{"formula": "LaAgSn2", "space_group": "Cmcm", "property": "Bader charges", "method": {"name": "r²SCAN, with Bader's analysis of the density", "program": "our DFT code", "known_error": "In our tests on over 100 crystals, our DFT code's and VASP's mean charges of an element differed by 0.01 e in the median, and by about 0.3 e at most, in perchlorates, where our DFT code's match a calculation with all the electrons."}, "notes": ["Sites are numbered by element in the order of the structure's list, and are given only where an element's atoms differ by 0.05 e or more.", "A Bader charge is not an oxidation state: in a salt it's usually smaller, and in an alloy it also counts how the atoms share the space.", "Our own script averages the atoms' charges, and gives any maximum of the density on a bond between two like atoms of a non-metal or metalloid to those atoms.", "Electrons between the atoms, as in an electride, count as an atom's unless the density has a maximum there.", "The values leave out spin–orbit coupling."], "values": {"mean_charges_e": {"La": 1.46, "Ag": -0.38, "Sn": -0.54}, "charges_of_unlike_sites_e": {"Sn1": -0.33, "Sn2": -0.75}, "mean_basin_volumes_Å3": {"La": 26.0, "Ag": 22.6, "Sn": 29.5}}, "structure": {"cell": {"a": 4.511, "b": 19.942, "c": 4.784}, "sites": [["La", "4c", 0, 0.1024, 0.25], ["Ag", "4c", 0, 0.7464, 0.25], ["Sn", "4c", 0, 0.3254, 0.25], ["Sn", "4c", 0, 0.4646, 0.25]], "relaxed_in": "r²SCAN", "starting_structure": "a guess, made by putting other elements into another crystal's structure, and relaxing or resizing it with learned potentials"}, "ground_state": {"method": "r²SCAN", "program": "our DFT code", "energy_above_hull_meV_per_atom": 90, "magnetic_order": "none"}, "run_times": {"this_property": ["Our DFT code, r²SCAN single point with Bader charges (8 atoms, 432 k-points): 34 s on 4 vCPUs (AMD EPYC)."]}}